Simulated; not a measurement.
{"property": "how strain changes a point defect's energies", "host": "θ-Al2O3", "formula": "Al2O3", "defect": "N on a site of O", "symbol": "N_O", "method": "Plane-wave PAW DFT, in a supercell of 190 sites with one k-point away from Γ, Gaussian smearing of 0.01 eV and no symmetry, at 0 K and without vibrations, dispersion or spin–orbit coupling. Each charge starts from its own lowest site, structure and spin, which a search of many sites, rebonded shapes and random moves had found in r²SCAN and HSE06, without strain and with an older build. HSE06 relaxed the atoms to 0.005 eV/Å without strain, and to 0.01 at each strain of the series. DD-r²SCAN and r²SCAN each moved the atoms again, without strain. Each method has its own lattice and elastic constants, and its cutoff's middle is 510 eV in HSE06, 570 eV in DD-r²SCAN and 570 eV in r²SCAN. DD-r²SCAN is a dielectric-dependent global hybrid on r²SCAN, whose 33.2% of exact exchange is the inverse of r²SCAN's optical permittivity. Each relaxed cell was searched for lower electronic states, with an open shell's net spin held. A strained one starts from the unstrained structure and magnetic order, so another form may come lower under strain. Dipoles come from the stress less the perfect supercell's, averaged over the defect's own symmetry. Charged formation energies have Kumagai and Oba's correction, with r²SCAN's static permittivity and its slope in the strain. Their dipoles take the band edge's own slope, in place of the program's estimated offset.", "known_error": "Against measurements, and as a share of their mean size, HSE06 missed the volumes of 12 dopants in Si, Ge, GaAs and diamond by 20% on average, the pressure shifts of 16 levels in Si, Ge, GaAs and InP by 19%, and the traceless dipoles of 6 defects in Si and diamond by 26%, with every clear sign right. Most of those levels' shifts are largely the band's own. No other host was checked, and so no oxide or nitride.", "definitions": "Strain and stress are positive in tension. The conventional cell's a lies along x and its b in the plane of x and y, and tensors are listed as xx, yy, zz, yz, xz and xy. The elastic dipole is minus the formation energy's slope in the strain, with the atoms' chemical potentials fixed. The relaxation volume is that energy's slope in the pressure, where 1 Å³ is 6.24 meV/GPa. It's the crystal's change of volume at a fixed number of sites. An atom's listed neighbours are only its nearest, and may leave out bonds that are over about a tenth longer. A charged defect's values depend on where its electrons go, and have the Fermi level tied to the valence band's top unless they name the conduction band. Where a strain splits either edge, dipoles and slopes take its mean, while the series takes the highest valence state and the lowest conduction one. Under biaxial strain the crystal is a film on the named plane with a free face, and under uniaxial stress a bar along the named direction with free sides, both by linear elasticity. The values hold only for the printed form and its copies under the host's symmetry. Any form on an unlike site or along an unlike bond wasn't strained, though it can lie close in energy and have slopes of the other sign.", "notes": ["By the search it can also take the charge +2 and +3, at which it wasn't strained.", "All the methods share a supercell and k-point that needn't have the host's symmetry. Where an unpaired electron has nearly equal orbitals to choose from, that can pick one or turn the dipole."], "host_crystal": {"space_group": "C2/m", "a_b_c_Å": {"HSE06": [11.802, 2.908, 5.615], "DD-r²SCAN": [11.706, 2.886, 5.578], "r²SCAN": [11.809, 2.91, 5.621]}, "β_in_HSE06_degrees": 104.1, "volume_per_atom_Å3": {"HSE06": 9.35, "DD-r²SCAN": 9.14, "r²SCAN": 9.37}, "bulk_modulus_GPa": {"HSE06": 203, "DD-r²SCAN": 219, "r²SCAN": 203}, "elastic_constants_in_HSE06_GPa": {"C11": 295, "C12": 123, "C13": 148, "C15": -30, "C22": 427, "C23": 72, "C25": 16, "C33": 443, "C35": 16, "C44": 81, "C46": 23, "C55": 112, "C66": 132}, "band_gap_eV": {"HSE06": 6.6, "DD-r²SCAN": 8.9, "r²SCAN": 5.57}, "gap_under_pressure_meV_per_GPa": {"HSE06": 45.4, "DD-r²SCAN": 45.2, "r²SCAN": 44.9}, "dipole_to_add_per_unit_charge_for_the_conduction_band_in_HSE06_eV": [8.7, 9.1, 10.5, 0.0, -1.7, 0.0]}, "states": [{"charge": 1, "net_spin_μB": 0, "structure_in_HSE06": {"point_group_within_0.1_Å": "m", "in_words": "One N has 1 O at 1.56 Å and 3 Al at 1.91 to 2.00 Å, and lies 0.55 Å from a site of O, which in the perfect crystal has 3 neighbours at a mean 1.79 Å. The host's other largest moves are O by 0.60 Å.", "nearest_atoms_Å": ["N 0.00 0.00 0.00", "O -0.32 0.00 1.52", "Al -0.90 1.50 -0.76", "Al -0.89 -1.50 -0.77", "Al 1.99 0.00 -0.16"]}, "Bader_charges_and_volumes_in_HSE06": "N -1.35 e and 12.7 Å³; the perfect host's Al +2.58 e and 3.3 Å³; the perfect host's O -1.72 e and 13.4 Å³", "elastic_dipole_eV": {"HSE06": [11.9, 6.5, -8.5, 0.0, 1.3, 0.0], "DD-r²SCAN": [12.7, 6.9, -8.9, 0.0, 1.4, 0.0], "r²SCAN": [11.7, 6.7, -8.1, 0.0, 1.2, 0.0]}, "relaxation_volume_Å3": {"HSE06": 3.9, "DD-r²SCAN": 3.9, "r²SCAN": 3.9}, "relaxation_volume_with_the_Fermi_level_at_the_conduction_band_Å3": {"HSE06": 11.2, "DD-r²SCAN": 11.1, "r²SCAN": 11.1}, "slopes_of_the_formation_energy": {"meV_per_%_of_biaxial_strain": {"(0 0 1)": {"HSE06": -230, "DD-r²SCAN": -244, "r²SCAN": -227}}, "meV_per_%_of_strain_under_uniaxial_stress": {"[1 0 0]": {"HSE06": -133, "DD-r²SCAN": -142, "r²SCAN": -129}}}}, {"charge": 0, "net_spin_μB": 1, "structure_in_HSE06": {"point_group_within_0.04_Å": "m", "in_words": "One N has 3 Al at 1.82 to 1.90 Å, and lies on a site of O, which in the perfect crystal has 3 neighbours at a mean 1.79 Å. The largest moments, in μB, are 0.73 on N.", "nearest_atoms_Å": ["N 0.00 0.00 0.00", "Al -0.99 -1.50 -0.32", "Al -0.99 1.50 -0.32", "Al 1.88 0.00 0.31"]}, "Bader_charges_and_volumes_in_HSE06": "N -1.70 e and 14.6 Å³", "elastic_dipole_eV": {"HSE06": [4.0, 4.6, 0.6, 0.0, 0.3, 0.0], "DD-r²SCAN": [4.2, 4.9, 0.9, 0.0, 0.3, 0.0], "r²SCAN": [4.0, 4.7, 0.4, 0.0, 0.4, 0.0]}, "relaxation_volume_Å3": {"HSE06": 2.6, "DD-r²SCAN": 2.6, "r²SCAN": 2.6}, "slopes_of_the_formation_energy": {"meV_per_%_of_biaxial_strain": {"(0 0 1)": {"HSE06": -84, "DD-r²SCAN": -87, "r²SCAN": -85}}, "meV_per_%_of_strain_under_uniaxial_stress": {"[1 0 0]": {"HSE06": -28, "DD-r²SCAN": -28, "r²SCAN": -28}}}}, {"charge": -1, "net_spin_μB": 0, "structure_in_HSE06": {"point_group_within_0.1_Å": "m", "in_words": "One N has 4 Al at 1.79 to 1.91 Å, and lies on a site of O, which in the perfect crystal has 4 neighbours at a mean 1.93 Å.", "nearest_atoms_Å": ["N 0.00 0.00 0.00", "Al 1.29 0.00 -1.23", "Al -1.75 0.00 -0.67", "Al -0.15 1.40 1.29", "Al -0.15 -1.40 1.29"]}, "Bader_charges_and_volumes_in_HSE06": "N -2.42 e and 15.0 Å³", "elastic_dipole_eV": {"HSE06": [5.3, 4.5, 3.4, 0.0, -0.6, 0.0], "DD-r²SCAN": [5.6, 4.8, 3.8, 0.0, -0.7, 0.0], "r²SCAN": [5.4, 4.5, 3.4, 0.0, -0.5, 0.0]}, "relaxation_volume_Å3": {"HSE06": 3.6, "DD-r²SCAN": 3.5, "r²SCAN": 3.6}, "relaxation_volume_with_the_Fermi_level_at_the_conduction_band_Å3": {"HSE06": -3.7, "DD-r²SCAN": -3.7, "r²SCAN": -3.6}, "slopes_of_the_formation_energy": {"meV_per_%_of_biaxial_strain": {"(0 0 1)": {"HSE06": -79, "DD-r²SCAN": -82, "r²SCAN": -82}}, "meV_per_%_of_strain_under_uniaxial_stress": {"[1 0 0]": {"HSE06": -29, "DD-r²SCAN": -30, "r²SCAN": -31}}}}], "levels": [{"transition": "(+1/0)", "above_the_valence_band_eV": {"HSE06": 1.32, "DD-r²SCAN": 2.11, "r²SCAN": 0.27}, "growth_of_its_distance_from_the_valence_band_meV_per_GPa": {"HSE06": -8, "DD-r²SCAN": -8, "r²SCAN": -8}, "growth_of_its_distance_from_the_conduction_band_meV_per_GPa": {"HSE06": 54, "DD-r²SCAN": 53, "r²SCAN": 53}}, {"transition": "(0/-1)", "notes": ["These charges' lowest forms are different centres, on unlike sites. So this level and its shifts hold only if the defect can move from one to the other."], "above_the_valence_band_eV": {"HSE06": 2.66, "DD-r²SCAN": 3.97, "r²SCAN": 1.9}, "growth_of_its_distance_from_the_valence_band_meV_per_GPa": {"HSE06": 6, "DD-r²SCAN": 6, "r²SCAN": 7}, "growth_of_its_distance_from_the_conduction_band_meV_per_GPa": {"HSE06": 39, "DD-r²SCAN": 39, "r²SCAN": 38}}], "agreement_of_the_methods": "Each of the defect's volumes and slopes has 3 methods. Of the 15 that aren't close to zero, they agree on every sign, and their range is a median 3% of the largest size. They agree on the order of the charges' volumes.", "series_in_HSE06": {"hydrostatic_pressure": {"volume_change_%": [-1.5, 0.0, 1.5], "pressure_GPa": [3.14, 0.0, -2.96], "band_gap_eV": [6.74, 6.601, 6.464], "charge_+1": {"change_in_formation_energy_meV": [74, 0, -72], "the_same_at_the_conduction_band_meV": [214, 0, -209], "mean_distance_from_N_to_its_1_nearest_O_Å": [1.555, 1.557, 1.56]}, "charge_0": {"change_in_formation_energy_meV": [50, 0, -49], "mean_distance_from_N_to_its_3_nearest_Al_Å": [1.843, 1.851, 1.858]}, "charge_-1": {"change_in_formation_energy_meV": [69, 0, -68], "mean_distance_from_N_to_its_4_nearest_Al_Å": [1.862, 1.871, 1.879]}, "(+1/0)_above_the_valence_band_eV": [1.294, 1.319, 1.342], "(0/-1)_between_different_centres_above_the_valence_band_eV": [2.677, 2.657, 2.638]}, "biaxial_strain_on_(0 0 1)": {"strain_%": [-2.0, -1.0, 0.0, 1.0, 2.0], "stress_GPa": [-8.42, -4.26, 0.0, 4.25, 8.42], "volume_change_per_unit_strain": 1.5, "band_gap_eV": [6.832, 6.719, 6.601, 6.475, 6.341], "rise_of_the_valence_top_beyond_its_mean_slope_meV": [-4, 0, 0, 0, -1], "charge_+1": {"change_in_formation_energy_meV": [473, 232, 0, -225, -446], "the_same_at_the_conduction_band_meV": [705, 351, 0, -351, -706], "mean_distance_from_N_to_its_1_nearest_O_Å": [1.562, 1.559, 1.557, 1.556, 1.556]}, "charge_0": {"change_in_formation_energy_meV": [155, 81, 0, -86, -175], "mean_distance_from_N_to_its_3_nearest_Al_Å": [1.832, 1.841, 1.851, 1.861, 1.872]}, "charge_-1": {"change_in_formation_energy_meV": [169, 81, 0, -78, -153], "mean_distance_from_N_to_its_4_nearest_Al_Å": [1.854, 1.862, 1.871, 1.879, 1.888]}, "(+1/0)_above_the_valence_band_eV": [1.001, 1.168, 1.319, 1.459, 1.591], "(0/-1)_between_different_centres_above_the_valence_band_eV": [2.672, 2.658, 2.657, 2.666, 2.679]}, "uniaxial_stress_along_[1 0 0]": {"strain_%": [-1.0, 0.0, 1.0], "stress_GPa": [-2.06, 0.0, 2.1], "volume_change_per_unit_strain": 0.44, "band_gap_eV": [6.627, 6.601, 6.574], "charge_+1": {"change_in_formation_energy_meV": [135, 0, -131], "the_same_at_the_conduction_band_meV": [161, 0, -158], "mean_distance_from_N_to_its_1_nearest_O_Å": [1.56, 1.557, 1.555]}, "charge_0": {"change_in_formation_energy_meV": [27, 0, -28], "mean_distance_from_N_to_its_3_nearest_Al_Å": [1.847, 1.851, 1.855]}, "charge_-1": {"change_in_formation_energy_meV": [30, 0, -29], "mean_distance_from_N_to_its_4_nearest_Al_Å": [1.868, 1.871, 1.874]}, "(+1/0)_above_the_valence_band_eV": [1.211, 1.319, 1.422], "(0/-1)_between_different_centres_above_the_valence_band_eV": [2.66, 2.657, 2.657]}}, "run_times": ["HSE06 relaxation and search for lower states of the perfect supercell, in the DFT code (190 atoms): 25 s on one H200.", "HSE06 relaxation and search for lower states, in the DFT code, 3 runs (190 atoms): 24 to 28 s each on one H200.", "HSE06 relaxations and searches for lower states under strain of the perfect supercell, in the DFT code, 3 runs (190 atoms): 43 to 73 s each on one H200.", "HSE06 relaxations and searches for lower states under strain, in the DFT code, 3 runs (190 atoms): 135 to 164 s each on one H200.", "DD-r²SCAN relaxation and search for lower states of the perfect supercell, in the DFT code (190 atoms): 34 s on one H200.", "DD-r²SCAN relaxation and search for lower states, in the DFT code, 3 runs (190 atoms): 32 to 35 s each on one H200.", "r²SCAN relaxation and search for lower states of the perfect supercell, in the DFT code (190 atoms): 121 s on 8 vCPUs (AMD EPYC).", "r²SCAN relaxation and search for lower states, in the DFT code, 3 runs (190 atoms): 95 to 246 s each on 8 vCPUs (AMD EPYC)."]}